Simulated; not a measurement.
{"formula": "Cu3MgCr8Se16", "space_group": "R3m", "property": "Bader charges", "method": {"name": "r²SCAN, with Bader's analysis of the density", "program": "our DFT code", "known_error": "In our tests on over 100 crystals, our DFT code's and VASP's mean charges of an element differed by 0.01 e in the median, and by about 0.3 e at most, in perchlorates, where our DFT code's match a calculation with all the electrons."}, "notes": ["Sites are numbered by element in the order of the structure's list, and are given only where an element's atoms differ by 0.05 e or more.", "A Bader charge is not an oxidation state: in a salt it's usually smaller, and in an alloy it also counts how the atoms share the space.", "Our own script averages the atoms' charges, and gives any maximum of the density on a bond between two like atoms of a non-metal or metalloid to those atoms.", "Electrons between the atoms, as in an electride, count as an atom's unless the density has a maximum there.", "The remaining notes are on the crystal's structure and ground state.", "Without a U, r²SCAN can turn an insulating sulfide or selenide with moments into a metal, as r²SCAN did GaV₄S₈ in our tests, though most such metals had no gap in HSE06 either.", "r²SCAN can give a metal moments that are too large, or that the real one lacks, and can choose the wrong order."], "values": {"mean_charges_e": {"Cu": 0.5, "Mg": 1.64, "Cr": 1.25, "Se": -0.82}, "charges_of_unlike_sites_e": {"Se1": -0.74, "Se2": -0.77, "Se3": -1.0, "Se4": -0.78, "Se5": -1.0, "Se6": -0.75, "Se7": -0.78, "Se8": -0.77}, "mean_basin_volumes_Å3": {"Cu": 15.1, "Mg": 6.6, "Cr": 10.6, "Se": 27.2}}, "structure": {"cell": {"a": 7.402, "c": 36.234}, "sites": [["Cu", "3a", 0, 0, 0], ["Cu", "3a", 0, 0, 0.1248], ["Cu", "3a", 0, 0, 0.5003], ["Mg", "3a", 0, 0, 0.6257], ["Cr", "3a", 0, 0, 0.3132], ["Cr", "3a", 0, 0, 0.8121], ["Cr", "9b", 0.1652, 0.8348, 0.3973], ["Cr", "9b", 0.1658, 0.8342, 0.8942], ["Se", "3a", 0, 0, 0.1901], ["Se", "3a", 0, 0, 0.4346], ["Se", "3a", 0, 0, 0.6949], ["Se", "3a", 0, 0, 0.9332], ["Se", "9b", 0.1506, 0.8494, 0.2681], ["Se", "9b", 0.1577, 0.8423, 0.7701], ["Se", "9b", 0.1768, 0.8232, 0.0227], ["Se", "9b", 0.1763, 0.8237, 0.5213]], "relaxed_in": "r²SCAN", "starting_structure": "a guess, made by putting other elements into another crystal's structure, and relaxing or resizing it with learned potentials"}, "ground_state": {"method": "r²SCAN", "program": "our DFT code", "energy_above_hull_meV_per_atom": 9, "magnetic_order": "ferromagnetic"}, "notes_on_the_results": {"notes": ["The remaining notes are on the crystal's structure and ground state.", "The ground state's Fermi level lies about 0.5 eV below a gap of about 0.6 eV, with 3 holes between them for every 28 atoms."]}, "run_times": {"this_property": ["Our DFT code, r²SCAN single point with Bader charges (28 atoms, 196 k-points, spin-polarised): 6.8 min on 16 vCPUs (Intel Xeon)."]}}